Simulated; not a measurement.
{"formula": "BaY2Si6", "space_group": "P6/mmm", "property": "plasma frequency and Fermi velocity", "method": {"name": "r²SCAN", "program": "The DFT code and BoltzTraP2 26.3.1", "known_error": "In our tests on 28 metals, its plasma frequencies missed the measured ones by 13% in the median and were mostly too high, most of all in the magnets Fe and FeSn, at 1.7 and 2.6 times the measured."}, "notes": ["BoltzTraP2 interpolated the bands from 1540 irreducible k-points. The sums over the Fermi surface are at 300 K, without spin–orbit coupling. The plasma frequency is Drude's, unscreened. All electrons are taken to have one mean free path λ, which isn't calculated. Correlations that make electrons heavier are left out."], "structure": {"cell": {"a": 7.197, "c": 4.222}, "sites": [["Ba", "1a", 0, 0, 0], ["Y", "2c", "1/3", "2/3", 0], ["Si", "6k", 0.3407, 0, 0.5]], "relaxed_in": "r²SCAN", "starting_structure": "a guess, made by putting other elements into a known structure and scaling its cell"}, "values": {"plasma_frequency_eV": 5.2, "rms_fermi_velocity_1e5_m_per_s": 6.61, "resistivity_times_mean_free_path_1e-16_ohm_m2": 12.8, "lowest_plasma_frequency_eV": 3.82, "highest_plasma_frequency_eV": 5.76, "resistivity_times_mean_free_path_along_best_axis_1e-16_ohm_m2": 10.8, "resistivity_times_mean_free_path_along_worst_axis_1e-16_ohm_m2": 20.5}, "ground_state": {"method": "r²SCAN", "program": "dft", "energy_above_hull_meV_per_atom": 159, "magnetic_order": "none"}, "notes_on_the_results": {"notes": ["The plasma frequency is 5.76 eV in the ab plane and 3.82 along c, with a root mean square of 5.20. On their own k-mesh, these sums have 0.50 states per eV and atom at the Fermi level.", "The resistivity times λ is 10.8 × 10⁻¹⁶ Ω m² in the ab plane and 20.5 along c, with a harmonic mean of 12.8."]}, "run_times": {"this_property": ["r²SCAN single point with band energies, 2 runs (9 atoms, 324 k-points): 11 s (bands at 48 k-points) and 15 s (bands at 108 k-points) on 4 vCPUs (AMD EPYC).", "r²SCAN single point with band energies, 7 runs (9 atoms, 324 k-points): from 7 s (bands at 252 k-points) to 20 s (bands at 1,540 k-points) on 16 vCPUs (AMD EPYC), summing to 69 s.", "BoltzTraP2, band interpolation and Boltzmann transport, 5 runs (9 atoms): from 7 s (5 bands, 108 irreducible k-points) to 22 s (5 bands, 1,540 irreducible k-points) on 4 vCPUs (AMD EPYC), summing to 54 s.", "Together these used 24 vCPU-minutes."]}}